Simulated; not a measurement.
{"formula": "NbMn3B2", "space_group": "P6/mmm", "property": "magnetocrystalline anisotropy and orbital moments", "method": {"name": "r²SCAN with spin–orbit coupling, in the projected form, by second variation, summed by tetrahedra, without the spins' canting", "program": "dft", "known_error": "On 20 ferromagnetic metals in our tests, given their measured structures and orders, it had the measured easy direction for 16 and the anisotropy constant within a factor of two for 10, but another order can reverse its sign. r²SCAN has no unique form for spins that can tilt. On 60 random magnets with small cells, in the DFT code but with smearing, older PAW data and coarser k-meshes, the spin–orbit part in its multicollinear form, which we trust less, differed from the projected form's by a median of 21%, and had the other sign for 6."}, "notes": ["The anisotropy field is 2K/M, the magnetic hardness is √(K/μ₀M²), and the bound on the energy product is for a coercivity as large as that field.", "The anisotropy is for 0 K, and includes the dipolar energy. We haven't tested the orbital moments against measurements.", "The remaining notes are on the crystal's structure and ground state.", "r²SCAN can give a metal moments that are too large, or that the real one lacks, and can choose the wrong order."], "caution": "The crystal's structure or ground state is in some doubt; see the notes after the results.", "values": {"anisotropy_constant_MJ_per_m3": 1.06, "anisotropy_energy_meV_per_magnetic_atom": 0.14, "easy_axis": "c", "direction_is_clear_of_the_k_point_error": true, "anisotropy_field_T": 2.6, "magnetic_hardness_parameter": 1.11, "bound_on_the_energy_product_kJ_per_m3": 215, "spin_magnetisation_T": 1.04, "orbital_moments_μB": {"spins along c": {"Nb": -0.01, "Mn": 0.016}, "spins along a": {"Nb": -0.014, "Mn": 0.016}}}, "structure": {"cell": {"a": 4.918, "c": 3.078}, "sites": [["Nb", "1a", 0, 0, 0], ["Mn", "3g", 0.5, 0, 0.5], ["B", "2c", "1/3", "2/3", 0]], "relaxed_in": "r²SCAN", "starting_structure": "a guess, made by putting other elements into a known structure and scaling its cell"}, "ground_state": {"method": "r²SCAN", "program": "dft", "energy_above_hull_meV_per_atom": 217, "magnetic_order": "ferromagnetic", "kind_of_order_is_decided_in_this_method": false}, "notes_on_the_results": {"notes": ["Spin–orbit coupling is added to the collinear state by second variation. In r²SCAN the spin moments within atomic spheres are Nb −0.29, Mn 1.98, B −0.13 μB.", "The easy axis is c. Spins at right angles to it, along a, cost 0.142 meV per magnetic atom more, so K = 1.06 MJ/m³, to within about 0.05 from the k-points and how they are summed.", "In meV per magnetic atom, the energy along a less that along c is made of +0.164 from spin–orbit coupling in second variation with smearing, −0.005 from removing the smearing and −0.017 from the dipolar fields between the atoms (without a sample's shape). Half the change in each element's spin–orbit energy is Nb −0.017, Mn +0.176, B +0.000. That splits what two elements cause together equally between them, and would add up to the first part if second order were exact.", "Orbital moments are means over a site's atoms, projected on orthogonalised (Löwdin) atomic orbitals, in second variation, and positive where parallel to the atom's spin.", "The dipolar part is summed over the spin density of the run without spin–orbit coupling. It leaves out each atom's field on itself, taking an atom to be all the points that lie nearest to it. With touching spheres as the atoms, it would be −0.015 meV per magnetic atom, in place of −0.017.", "In its projected form, r²SCAN sees the spin density only along the direction that is being tested, so a tilt of the spins away from that direction has no exchange field. Symmetry lets the spins cant when they lie along some of these directions. The projected form leaves out the energy of that canting, which can exceed the whole anisotropy, and reverse its sign.", "The finest k-mesh has 6,144 points. The directions' energies are summed on it by tetrahedra, which have no smearing but converge more slowly with the k-mesh. The density, the spin and orbital moments and the elements' shares have a Gaussian smearing of 0.1 eV. The PAW data and the cutoff, of 528 eV, are the defaults of the DFT code.", "The remaining notes are on the crystal's structure and ground state.", "The magnetic order is undecided, since the lowest states are too close to rank with confidence."]}, "run_times": {"this_property": ["r²SCAN single point (6 atoms, 768 k-points, spin-polarised): 13 s on 4 vCPUs (Intel Xeon).", "NumPy and SciPy, dipolar sum over the spin density: 3 s on 4 vCPUs (Intel Xeon).", "r²SCAN single point with force-theorem magnetic anisotropy, continued from the converged state (6 atoms, 768 k-points, 6,144-point k-mesh for the non-self-consistent bands, spin-polarised): 1.8 min on 4 vCPUs (Intel Xeon).", "Together these used 8.4 vCPU-minutes."]}}